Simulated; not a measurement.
{"series": "Paramagnetic pairs with Y on a site of Hf in polar orthorhombic HfO₂, at the charge +1", "what_changes": "its partner (a small v is a vacancy)", "about": "These values are gathered from the members' own records, and the series may have further members that aren't given here. A pair of members is compared in the methods that have both. The methods disagree on it if two put it in opposite orders, each by more than any stated margin, and it's otherwise too close to tell if one is within that margin. Signs are counted likewise. A percentage is null where the mean size is within the margin. Agreement between methods doesn't show that they're right.", "quantities": [{"quantity": "the principal hyperfine coupling of ¹⁷⁷Hf, for the shell and along the axis where it's largest in HSE06, in MHz", "methods_and_checks": ["These are calculated by DFT in VASP, in HSE06, a dielectric-dependent PBE0, r²SCAN and PBEsol, all at HSE06's static structure, with no spin–orbit coupling. Even in the hybrids, a small isotropic part can be off by tens of per cent or more for that reason, as each record's tests on radicals show. Each cell has one k-point. For the same spin density a coupling goes as 1/S. Against measured couplings, HSE06's median error in size was 7% for nuclei other than transition-metal guests' own, which passed our check, and 39% for those, which missed it: d³ and d⁵ ions were too small, and the d⁷ and d⁸ ions of Co, Ni and Cu too large."], "members": [{"member": "F_O, S = 1/2", "note": "on site 1 of O's 2 kinds (3 Hf at a mean 2.10 Å in the crystal); its own record has a further note", "HSE06": -21.7, "DD-PBE0": -20.9, "r²SCAN": -20.0, "PBEsol": -15.4}, {"member": "H_i, S = 1/2", "note": "its own record has a further note", "HSE06": -22.9, "DD-PBE0": -22.0, "r²SCAN": -21.1, "PBEsol": -16.5}, {"member": "N_O, S = 1/2", "note": "on site 1 of O's 2 kinds (3 Hf at a mean 2.10 Å in the crystal); its own record has a further note", "HSE06": 14.7, "DD-PBE0": 15.2, "r²SCAN": 12.2, "PBEsol": 16.7}, {"member": "Ta_Hf, S = 1/2", "note": "its own record has a further note", "HSE06": -22.1, "DD-PBE0": -21.3, "r²SCAN": -20.3, "PBEsol": -15.7}, {"member": "Zr_Hf, S = 1", "note": "its own record has a further note; a small coupling of Zr is rough", "HSE06": -15.3, "DD-PBE0": -14.7, "r²SCAN": -14.3, "PBEsol": -11.5}], "agreement": {"margin": 1.0, "all methods": {"on_each_member's_sign": {"agree": 5, "disagree": 0}, "on_each_pair's_order": {"agree": 8, "disagree": 0, "too_close_to_tell": 2}}, "DD-PBE0 against HSE06": {"on_each_member's_sign": {"agree": 5, "disagree": 0}, "on_each_pair's_order": {"agree": 8, "disagree": 0, "too_close_to_tell": 2}, "mean_difference": 0.72, "mean_absolute_difference_as_percent_of_the_mean_size": 3.7, "mean_absolute_difference_in_changes_between_members_as_percent_of_their_mean_size": 1.2}, "r²SCAN against HSE06": {"on_each_member's_sign": {"agree": 5, "disagree": 0}, "on_each_pair's_order": {"agree": 8, "disagree": 0, "too_close_to_tell": 2}, "mean_difference": 0.76, "mean_absolute_difference_as_percent_of_the_mean_size": 9.1, "mean_absolute_difference_in_changes_between_members_as_percent_of_their_mean_size": 11.5}, "PBEsol against HSE06": {"on_each_member's_sign": {"agree": 5, "disagree": 0}, "on_each_pair's_order": {"agree": 8, "disagree": 0, "too_close_to_tell": 2}, "mean_difference": 4.98, "mean_absolute_difference_as_percent_of_the_mean_size": 25.7, "mean_absolute_difference_in_changes_between_members_as_percent_of_their_mean_size": 13.9}}}, {"quantity": "the principal hyperfine coupling of ¹⁷O, for the shell and along the axis where it's largest in HSE06, in MHz", "methods_and_checks": ["These are calculated by DFT in VASP, in HSE06, a dielectric-dependent PBE0, r²SCAN and PBEsol, all at HSE06's static structure, with no spin–orbit coupling. Even in the hybrids, a small isotropic part can be off by tens of per cent or more for that reason, as each record's tests on radicals show. Each cell has one k-point. For the same spin density a coupling goes as 1/S. Against measured couplings, HSE06's median error in size was 7% for nuclei other than transition-metal guests' own, which passed our check, and 39% for those, which missed it: d³ and d⁵ ions were too small, and the d⁷ and d⁸ ions of Co, Ni and Cu too large."], "members": [{"member": "F_O, S = 1/2", "note": "on site 1 of O's 2 kinds (3 Hf at a mean 2.10 Å in the crystal); its own record has a further note", "HSE06": -260.0, "DD-PBE0": -248.0, "r²SCAN": -258.0, "PBEsol": -164.0}, {"member": "H_i, S = 1/2", "note": "its own record has a further note", "HSE06": -249.0, "DD-PBE0": -239.0, "r²SCAN": -249.0, "PBEsol": -163.0}, {"member": "N_O, S = 1/2", "note": "on site 1 of O's 2 kinds (3 Hf at a mean 2.10 Å in the crystal); its own record has a further note", "HSE06": -101.0, "DD-PBE0": -99.4, "r²SCAN": -110.0, "PBEsol": -88.2}, {"member": "Ta_Hf, S = 1/2", "note": "its own record has a further note", "HSE06": -257.0, "DD-PBE0": -246.0, "r²SCAN": -256.0, "PBEsol": -164.0}, {"member": "Zr_Hf, S = 1", "note": "its own record has a further note; a small coupling of Zr is rough", "HSE06": -119.0, "DD-PBE0": -114.0, "r²SCAN": -120.0, "PBEsol": -81.3}], "agreement": {"margin": 1.0, "all methods": {"on_each_member's_sign": {"agree": 5, "disagree": 0}, "on_each_pair's_order": {"agree": 6, "disagree": 1, "too_close_to_tell": 3}}, "DD-PBE0 against HSE06": {"on_each_member's_sign": {"agree": 5, "disagree": 0}, "on_each_pair's_order": {"agree": 10, "disagree": 0}, "mean_difference": 7.92, "mean_absolute_difference_as_percent_of_the_mean_size": 4.0, "mean_absolute_difference_in_changes_between_members_as_percent_of_their_mean_size": 5.9}, "r²SCAN against HSE06": {"on_each_member's_sign": {"agree": 5, "disagree": 0}, "on_each_pair's_order": {"agree": 10, "disagree": 0}, "mean_difference": -1.4, "mean_absolute_difference_as_percent_of_the_mean_size": 1.3, "mean_absolute_difference_in_changes_between_members_as_percent_of_their_mean_size": 5.3}, "PBEsol against HSE06": {"on_each_member's_sign": {"agree": 5, "disagree": 0}, "on_each_pair's_order": {"agree": 6, "disagree": 1, "too_close_to_tell": 3}, "mean_difference": 65.1, "mean_absolute_difference_as_percent_of_the_mean_size": 33.0, "mean_absolute_difference_in_changes_between_members_as_percent_of_their_mean_size": 48.6}}}]}